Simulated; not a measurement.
{"formula": "Cu3Mn4S8", "space_group": "Cm", "property": "Bader charges", "method": {"name": "r²SCAN, with Bader's analysis of the density", "program": "our DFT code", "known_error": "In our tests on over 100 crystals, our DFT code's and VASP's mean charges of an element differed by 0.01 e in the median, and by about 0.3 e at most, in perchlorates, where our DFT code's match a calculation with all the electrons."}, "notes": ["Sites are numbered by element in the order of the structure's list, and are given only where an element's atoms differ by 0.05 e or more.", "A Bader charge is not an oxidation state: in a salt it's usually smaller, and in an alloy it also counts how the atoms share the space.", "Our own script averages the atoms' charges, and gives any maximum of the density on a bond between two like atoms of a non-metal or metalloid to those atoms.", "Electrons between the atoms, as in an electride, count as an atom's unless the density has a maximum there.", "The remaining notes are on the crystal's structure and ground state.", "Without a U, r²SCAN can turn an insulating sulfide or selenide with moments into a metal, as r²SCAN did GaV₄S₈ in our tests, though most such metals had no gap in HSE06 either.", "r²SCAN can give a metal moments that are too large, or that the real one lacks, and can choose the wrong order."], "caution": "The crystal's structure or ground state is in some doubt; see the notes after the results.", "values": {"mean_charges_e": {"Cu": 0.58, "Mn": 1.3, "S": -0.87}, "charges_of_unlike_sites_e": {"S1": -0.88, "S2": -0.89, "S3": -0.84, "S4": -0.87, "S5": -0.9, "S6": -0.84}, "mean_basin_volumes_Å3": {"Cu": 13.1, "Mn": 10.5, "S": 23.1}}, "structure": {"cell": {"a": 13.148, "b": 6.791, "c": 6.96, "beta": 121.17}, "sites": [["Cu", "2a", 0, 0, 0], ["Cu", "4b", 0.2436, 0.261, 0.4892], ["Mn", "2a", 0.3365, 0, 0.0766], ["Mn", "2a", 0.8046, 0, 0.0466], ["Mn", "4b", 0.0668, 0.2521, 0.5749], ["S", "2a", 0.1091, 0, 0.3778], ["S", "2a", 0.1087, 0, 0.8399], ["S", "2a", 0.5907, 0, 0.8269], ["S", "2a", 0.5928, 0, 0.3586], ["S", "4b", 0.3494, 0.2553, 0.3236], ["S", "4b", 0.3562, 0.257, 0.8681]], "relaxed_in": "r²SCAN", "starting_structure": "a guess, made by putting other elements into another crystal's structure, and relaxing or resizing it with learned potentials"}, "ground_state": {"method": "r²SCAN", "program": "our DFT code", "energy_above_hull_meV_per_atom": 42, "magnetic_order": "ferromagnetic", "kind_of_order_is_decided_in_this_method": false}, "notes_on_the_results": {"notes": ["The remaining notes are on the crystal's structure and ground state.", "The crystal's relaxation began in space group R3m with 15 atoms in the primitive cell, and didn't keep that symmetry.", "The magnetic order is undecided, since the lowest states are too close to rank with confidence."]}, "run_times": {"this_property": ["Our DFT code, r²SCAN single point with Bader charges (15 atoms, 336 k-points, spin-polarised): 78 s on 16 vCPUs (AMD EPYC)."]}}